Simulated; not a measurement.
{"formula": "Mg4P6N12Te", "space_group": "I-43m", "property": "phonon spectrum", "method": {"name": "harmonic phonons by finite displacements in r²SCAN", "program": "The DFT code for the forces and phonopy 4.13 for the interpolation, with our own scripts for the force constants and sums", "known_error": "In our tests of r²SCAN on insulators without moments, the highest optical frequency at Γ, without any longitudinal shift, was typically 1.3% from the measured one (91 crystals) and the entropy at 298 K 1.2% (62), with nine in ten within about 6 and 4%, but one soft polar mode was 30% too low."}, "notes": ["The force constants are from frozen waves at 5 distinct wavevectors, on a superlattice that is at least 16 Å across.", "The LO–TO splitting is from Born charges and ε∞ found by perturbation theory with r²SCAN.", "The sums over the modes are given whether or not the crystal survives to each temperature, and leave out anharmonicity and thermal expansion.", "An instability between the calculated wavevectors could be missed, as could a weak one to a uniform strain.", "The Debye temperature is that of a Debye spectrum with the same mean frequency, and can lie far from the usual one, which rests on the sound waves.", "The dispersion's lines are in the reciprocal axes of the conventional cell, and run from Γ up to the wave that doubles the primitive cell. A point with * is interpolated, which is least sure for the lowest branches, and can make a real mode imaginary. At ζ = 0 the longitudinal modes have their shift for that direction.", "The values leave out spin–orbit coupling.", "The remaining notes are on the crystal's structure and ground state.", "The gap in r²SCAN is typically 20 to 30% too narrow, by our tests.", "With spin–orbit coupling a gap in r²SCAN is usually too narrow, so it needn't be nearer the real one than the gap without."], "structure": {"cell": {"a": 8.411}, "sites": [["Mg", "8c", 0.1874, 0.1874, 0.1874], ["P", "12d", 0.25, 0.5, 0], ["N", "24g", 0.1451, 0.1451, 0.4256], ["Te", "2a", 0, 0, 0]], "relaxed_in": "r²SCAN", "starting_structure": "a guess, made by putting other elements into another crystal's structure, and relaxing or resizing it with learned potentials"}, "values": {"has_imaginary_modes": false, "highest_frequency_cm-1": 1192, "optical_frequencies_at_gamma_cm-1": [105, 105, 105, 166, 166, 166, 200, 200, 200, 275, 278, 278, 278, 290, 290, 295, 302, 302, 302, 330, 330, 330, 401, 401, 402, 402, 402, 408, 444, 444, 444, 537, 537, 537, 554, 554, 554, 604, 604, 604, 672, 672, 690, 716, 716, 716, 732, 732, 829, 829, 829, 875, 875, 875, 983, 1037, 1037, 1037, 1058, 1058, 1058, 1154, 1154, 1178, 1178, 1178], "frequencies_at_zone_boundary_cm-1": {"N": [70, 86, 86, 107, 145, 149, 166, 180, 220, 226, 229, 232, 236, 243, 266, 268, 272, 275, 283, 286, 298, 306, 340, 341, 373, 376, 379, 396, 402, 407, 435, 457, 471, 474, 477, 493, 538, 541, 545, 588, 592, 594, 620, 661, 681, 697, 709, 718, 752, 762, 786, 802, 816, 821, 845, 881, 908, 1008, 1015, 1031, 1055, 1061, 1065, 1143, 1158, 1163, 1173, 1182, 1192], "H": [79, 79, 79, 190, 190, 190, 190, 190, 190, 226, 226, 244, 244, 244, 256, 256, 256, 288, 288, 288, 325, 357, 357, 357, 364, 364, 371, 371, 371, 409, 409, 409, 475, 481, 481, 481, 518, 518, 565, 565, 565, 628, 628, 628, 698, 698, 720, 780, 780, 780, 789, 789, 789, 810, 867, 867, 867, 1026, 1026, 1026, 1061, 1061, 1061, 1125, 1164, 1164, 1186, 1186, 1186]}, "dispersion_cm-1": {"(ζ, 0, 0)": {"ζ = 0": [0, 0, 0, 105, 105, 106, 166, 166, 166, 200, 200, 209, 275, 278, 278, 282, 290, 290, 295, 303, 303, 303, 330, 330, 340, 401, 401, 403, 403, 403, 408, 444, 444, 448, 537, 537, 537, 554, 554, 578, 604, 604, 630, 672, 672, 690, 716, 716, 716, 732, 732, 829, 829, 849, 875, 875, 890, 983, 1037, 1037, 1058, 1058, 1058, 1154, 1154, 1169, 1178, 1178, 1178], "ζ = 1/2": [77, 77, 85, 132, 132, 166, 177, 177, 181, 201, 225, 225, 230, 260, 273, 273, 276, 283, 292, 292, 309, 318, 340, 340, 350, 378, 385, 385, 394, 425, 441, 452, 452, 468, 481, 481, 549, 555, 569, 569, 570, 616, 616, 633, 694, 705, 708, 747, 747, 750, 768, 808, 808, 832, 874, 874, 884, 1001, 1030, 1030, 1060, 1061, 1061, 1138, 1152, 1175, 1181, 1182, 1182], "ζ = 1": [79, 79, 79, 190, 190, 190, 190, 190, 190, 226, 226, 244, 244, 244, 256, 256, 256, 288, 288, 288, 325, 357, 357, 357, 364, 364, 371, 371, 371, 409, 409, 409, 475, 481, 481, 481, 518, 518, 565, 565, 565, 628, 628, 628, 698, 698, 720, 780, 780, 780, 789, 789, 789, 810, 867, 867, 867, 1026, 1026, 1026, 1061, 1061, 1061, 1125, 1164, 1164, 1186, 1186, 1186]}, "(ζ, ζ, 0)": {"ζ = 0": [0, 0, 0, 105, 105, 106, 166, 166, 166, 200, 200, 209, 275, 278, 278, 282, 290, 290, 295, 303, 303, 303, 330, 330, 340, 401, 401, 403, 403, 403, 408, 444, 444, 448, 537, 537, 537, 554, 554, 578, 604, 604, 630, 672, 672, 690, 716, 716, 716, 732, 732, 829, 829, 849, 875, 875, 890, 983, 1037, 1037, 1058, 1058, 1058, 1154, 1154, 1169, 1178, 1178, 1178], "ζ = 1/4*": [55, 64, 86, 106, 115, 139, 162, 167, 185, 204, 212, 217, 251, 266, 273, 278, 281, 284, 288, 295, 299, 320, 334, 338, 349, 382, 391, 402, 402, 407, 420, 451, 456, 462, 503, 510, 534, 557, 565, 582, 593, 602, 621, 665, 676, 694, 711, 717, 732, 746, 757, 818, 823, 835, 862, 878, 900, 991, 1030, 1033, 1057, 1060, 1062, 1147, 1155, 1167, 1176, 1180, 1185], "ζ = 1/2": [70, 86, 86, 107, 145, 149, 166, 180, 220, 226, 229, 232, 236, 243, 266, 268, 272, 275, 283, 286, 298, 306, 340, 341, 373, 376, 379, 396, 402, 407, 435, 457, 471, 474, 477, 493, 538, 541, 545, 588, 592, 594, 620, 661, 681, 697, 709, 718, 752, 762, 786, 802, 816, 821, 845, 881, 908, 1008, 1015, 1031, 1055, 1061, 1065, 1143, 1158, 1163, 1173, 1182, 1192]}, "(ζ, ζ, ζ)": {"ζ = 0": [0, 0, 0, 105, 105, 106, 166, 166, 166, 200, 200, 209, 275, 278, 278, 282, 290, 290, 295, 303, 303, 303, 330, 330, 340, 401, 401, 403, 403, 403, 408, 444, 444, 448, 537, 537, 537, 554, 554, 578, 604, 604, 630, 672, 672, 690, 716, 716, 716, 732, 732, 829, 829, 849, 875, 875, 890, 983, 1037, 1037, 1058, 1058, 1058, 1154, 1154, 1169, 1178, 1178, 1178], "ζ = 1/2": [82, 82, 82, 137, 137, 161, 161, 161, 225, 225, 225, 232, 232, 256, 256, 256, 272, 284, 284, 284, 302, 321, 321, 321, 376, 376, 393, 400, 400, 400, 450, 450, 450, 505, 505, 505, 514, 547, 547, 547, 590, 590, 657, 657, 657, 709, 709, 709, 762, 762, 762, 823, 823, 823, 846, 846, 931, 1016, 1016, 1016, 1051, 1065, 1065, 1157, 1157, 1157, 1180, 1180, 1180], "ζ = 1": [79, 79, 79, 190, 190, 190, 190, 190, 190, 226, 226, 244, 244, 244, 256, 256, 256, 288, 288, 288, 325, 357, 357, 357, 364, 364, 371, 371, 371, 409, 409, 409, 475, 481, 481, 481, 518, 518, 565, 565, 565, 628, 628, 628, 698, 698, 720, 780, 780, 780, 789, 789, 789, 810, 867, 867, 867, 1026, 1026, 1026, 1061, 1061, 1061, 1125, 1164, 1164, 1186, 1186, 1186]}}, "density_of_states": {"bin_width_cm-1": 100, "percent_of_modes": [4, 8, 17, 12, 10, 8, 6, 8, 7, 1, 8, 9]}, "mean_frequency_cm-1": 559, "mean_frequency_by_element_cm-1": {"Mg": 302, "P": 589, "N": 667, "Te": 106}, "debye_temperature_of_the_mean_frequency_K": 1072, "widest_gap_cm-1": 60, "branch_groups": [{"branches": 3, "range_cm-1": [0, 89], "kinetic_energy_percent": {"Te": 76, "Mg": 12}}, {"branches": 54, "range_cm-1": [105, 931], "kinetic_energy_percent": {"N": 48, "P": 29, "Mg": 22}}, {"branches": 3, "range_cm-1": [983, 1037], "kinetic_energy_percent": {"N": 82, "P": 18}}, {"branches": 3, "range_cm-1": [1051, 1065], "kinetic_energy_percent": {"N": 84, "P": 16}}, {"branches": 6, "range_cm-1": [1125, 1192], "kinetic_energy_percent": {"N": 84, "P": 15}}], "zero_point_energy_meV_per_atom": 103.9, "vibrational_free_energy_meV_per_atom": {"50 K": 104, "100 K": 103, "200 K": 98, "298 K": 88, "600 K": 27, "1000 K": -103}, "vibrational_entropy_J_per_K_mol_atoms": {"50 K": 0.6, "100 K": 2.5, "200 K": 7.6, "298 K": 12.6, "600 K": 25.2, "1000 K": 36.6}, "isochoric_heat_capacity_J_per_K_mol_atoms": {"50 K": 1.4, "100 K": 4.6, "200 K": 10.5, "298 K": 14.7, "600 K": 20.9, "1000 K": 23.3}, "isochoric_specific_heat_at_298_K_J_per_g_K": 0.583, "mean_on_site_force_constant_N_per_m": {"Mg": 152, "P": 783, "N": 458, "Te": 114}, "rms_displacement_along_one_axis_at_298_K_Å": {"Mg": 0.081, "P": 0.054, "N": 0.07, "Te": 0.088}, "rms_displacement_along_one_axis_at_0_K_Å": {"Mg": 0.052, "P": 0.037, "N": 0.051, "Te": 0.039}}, "ground_state": {"method": "r²SCAN", "program": "dft", "energy_above_hull_meV_per_atom": 0, "magnetic_order": "none"}, "notes_on_the_results": {"notes": ["The optical frequencies at Γ are without the shift of the longitudinal modes, which takes none above the highest.", "The zone's boundary is listed only where a wave doubles the cell. The softest mode there has 75% of its kinetic energy on Te and 13% on Mg, and moves the atoms mostly along the wavevector. Te moves furthest."]}, "run_times": {"this_property": ["r²SCAN single point, 9 runs (23 atoms, 32 k-points): 13 to 29 s each on 4 vCPUs (AMD EPYC), summing to 3.3 min.", "r²SCAN single point, 38 runs: from 13 s (46 atoms, 16 k-points) to 39 s (92 atoms, 8 k-points) on 16 vCPUs (AMD EPYC), summing to 13 min.", "r²SCAN DFPT permittivity and Born charges with their ground state (23 atoms, 32 k-points, further k-points of its own for the field's response): 12 s on 16 vCPUs (AMD EPYC).", "phonopy, phonon spectrum and thermal properties from given force constants (23 atoms): 4 s on 4 vCPUs (AMD EPYC).", "phonopy, phonon density of states from given force constants (23 atoms): 2 s on 4 vCPUs (AMD EPYC).", "phonopy, phonon dispersion from given force constants (23 atoms): 2 s on 4 vCPUs (AMD EPYC).", "Together these used 3.8 vCPU-hours."]}}